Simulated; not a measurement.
{"formula": "Fr3TiTe3", "space_group": "C2/m", "property": "relaxed structure and formation energy", "method": {"name": "r²SCAN+rVV10", "program": "dft", "known_error": "On compounds with a large volume per atom in our tests, it missed measured formation enthalpies by 0.06 eV per atom and volumes by 1.7% on average."}, "notes": ["The values with spin–orbit coupling rest on a further run, with no atom moved and the spins started along c. All the others leave it out.", "The hull is built from a list of measured and predicted phases of these elements, in the same method. Most of those were relaxed by a learned potential and then loosely by DFT, which in a few left the potential's cell as it was.", "A label such as Fr1 counts that element's sites, in the structure's order.", "Our list of phases has no other structure of this formula, so none was compared.", "Nearly all the compounds of Fr from which the hull is built are copies of like elements' compounds, so a missing competing phase is likelier than usual.", "Francium has no stable isotope, so this crystal is radioactive.", "Without a U, the gap in r²SCAN+rVV10 of a compound with moments on an open d shell can be several times too narrow.", "r²SCAN+rVV10 can choose the wrong magnetic order, or give one to a crystal that really has none."], "structure": {"cell": {"a": 9.83, "b": 14.213, "c": 9.767, "beta": 107.99}, "sites": [["Fr", "4g", 0, 0.1596, 0], ["Fr", "4h", 0, 0.3018, 0.5], ["Fr", "4i", 0.3875, 0, 0.134], ["Ti", "4i", 0.1337, 0, 0.6378], ["Te", "4i", 0.1424, 0, 0.3651], ["Te", "8j", 0.2307, 0.3499, 0.2234]], "relaxed_in": "r²SCAN+rVV10", "before_relaxation": {"source": "a guess, made by putting other elements into another crystal's structure, with its cell estimated from like compounds, by learned potentials and a fit to DFT's volumes", "space_group": "C2/m", "cell": {"a": 10, "b": 15.26, "c": 9.448, "beta": 107.41}, "sites": [["Fr", "4g", 0, 0.1717, 0], ["Fr", "4h", 0, 0.2875, 0.5], ["Fr", "4i", 0.389, 0, 0.1342], ["Ti", "4i", 0.1352, 0, 0.6338], ["Te", "4i", 0.1313, 0, 0.3453], ["Te", "8j", 0.2242, 0.3566, 0.2258]]}}, "values": {"formation_energy_eV_per_atom": -1.13, "energy_above_hull_meV_per_atom": 0, "band_gap_eV": 0.68, "gap_is_direct": false, "least_direct_gap_eV": 0.69, "density_g_per_cm3": 5.63, "volume_Å3_per_atom": 46.35, "magnetic_order": "antiferromagnetic", "kind_of_order_is_decided_in_this_method": true, "net_moment_μB_per_formula_unit": 0.0, "formation_energy_with_spin_orbit_eV_per_atom": -1.13, "band_gap_with_spin_orbit_eV": 0.68, "dimensions_of_bonding": 3, "is_polar": false, "nearest_neighbours_Å": {"Ti–Te": 2.66, "Fr–Te": 3.76}, "neighbours": {"Fr1": "6 Te (2 at 3.76, 2 at 3.92 and 2 at 4.09 Å)", "Fr2": "6 Te (2 at 3.81, 2 at 4.09 and 2 at 4.38 Å) [2 more Te at 4.82 Å]", "Fr3": "5 Te (1 at 3.78, 2 at 3.86 and 2 at 3.95 Å) and 1 Fr at 3.91 Å", "Ti": "4 Te (2 at 2.66, 1 at 2.69 and 1 at 2.71 Å) and 1 Ti at 3.13 Å [TiTe₄ tetrahedron]", "Te1": "2 Ti at 2.69 and 2.71 Å (71° apart) and 5 Fr (1 at 3.78, 2 at 4.09 and 2 at 4.38 Å)", "Te2": "1 Ti at 2.66 Å and 6 Fr at 3.76 to 4.09 Å"}, "lowest_mixture_of_other_formulas": [{"formula": "Fr5Ti2Te6", "space_group": "C2/c", "share_of_atoms": 0.675, "formation_energy_eV_per_atom": -1.118, "structure_is_by_analogy": true}, {"formula": "Fr2Te", "space_group": "Pnma", "share_of_atoms": 0.234, "formation_energy_eV_per_atom": -1.177, "structure_is_by_analogy": true}, {"formula": "FrTi3Te3", "space_group": "P6_3/m", "share_of_atoms": 0.091, "formation_energy_eV_per_atom": -0.915, "structure_is_by_analogy": true}], "energy_above_that_mixture_meV_per_atom": -17}, "notes_on_the_results": {"notes": ["DFT reaches this structure both by itself and after a learned potential has taken the relaxation's first steps. No distortion of lower symmetry was looked for, except any that an order of spins or orbitals brings, so the crystal may be unstable against one.", "Through its 4 Te, Ti shares an edge with 1 Ti. That count leaves out Fr.", "The formation energy is relative to bcc Fr (a calculated form, as the solid has never been made), ω-Ti (lower in r²SCAN+rVV10 than its usual form) and trigonal Te.", "The relaxed crystal is itself among the listed phases, one built by analogy with a form of Cs₃TiTe₃.", "The band gap is indirect, from the zone-boundary point k = (0, 1, 0.5) to the zone-boundary point k = (0, 1, 0). The least direct gap lies at the zone-boundary point k = (0, 1, 0). Here k is in the reciprocal axes of the conventional cell."]}, "run_times": {"relaxation_and_ground_state": ["The learned potential PET-MAD, first guess at the structure, which DFT may not use (14 atoms): 13 s on 4 vCPUs (Intel Xeon).", "r²SCAN+rVV10 single point, 28 runs: from 20 s (14 atoms, 42 k-points, light settings) to 4.3 min (28 atoms, 42 k-points, spin-polarised, light settings) on 16 vCPUs, summing to 48 min.", "r²SCAN+rVV10 single point, 4 runs (14 atoms, light settings): from 36 s (30 k-points) to 56 s (36 k-points) on 4 vCPUs (Intel Xeon), summing to 3.2 min.", "r²SCAN+rVV10 relaxation, 15 runs: from 33 s (14 atoms, 18 k-points, 2 steps) to 46 min (28 atoms, 18 k-points, spin-polarised, 12 steps) on 16 vCPUs (Intel Xeon), summing to 2.4 h.", "r²SCAN+rVV10 single point with band energies, 3 runs (14 atoms, spin-polarised): from 3.0 min (3×3×3 k-mesh, bands at 12 k-points) to 8.2 min (64 k-points, bands at 76 k-points) on 16 vCPUs (Intel Xeon), summing to 16 min.", "r²SCAN+rVV10+SOC single point with band energies (14 atoms, 3×3×3 k-mesh, bands at 12 k-points): 11 min on 16 vCPUs (Intel Xeon).", "Together these used 58 vCPU-hours."]}}